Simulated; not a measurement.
{"series": "Pairs of N on a site of P with a defect on a site of Ga in zinc-blende GaP, at the charge -1", "what_changes": "the partner", "about": "These values are gathered from the members' own records, and the series may have further members that aren't given here. A pair of members is compared in the methods that have both. The methods disagree on it if two put it in opposite orders, each by more than any stated margin, and it's otherwise too close to tell if one is within that margin. Signs are counted likewise. A percentage is null where the mean size is within the margin. Agreement between methods doesn't show that they're right.", "quantities": [{"quantity": "the relaxation volume with the Fermi level tied to the valence band's edge, in Å³", "methods_and_checks": ["Plane-wave PAW DFT, from supercells' stresses, with each method on its own lattice. Against measurements, and as a share of their mean size, HSE06 missed the volumes of 12 dopants in Si, Ge, GaAs and diamond by 20% on average, the pressure shifts of 16 levels in Si, Ge, GaAs and InP by 19%, and the traceless dipoles of 6 defects in Si and diamond by 26%, with every clear sign right. Most of those levels' shifts are largely the band's own. No other host was checked, and so no oxide or nitride."], "members": [{"member": "Cd on a site of Ga", "HSE06": -12.8, "DD-r²SCAN": -12.3, "r²SCAN": -12.4}, {"member": "Mg on a site of Ga", "HSE06": -16.6, "DD-r²SCAN": -15.9, "r²SCAN": -15.9}, {"member": "Si on a site of Ga", "HSE06": -19.9, "DD-r²SCAN": -18.8, "r²SCAN": -18.9}, {"member": "Zn on a site of Ga", "HSE06": -22.3, "DD-r²SCAN": -22.1, "r²SCAN": -22.4}, {"member": "a vacancy of Ga", "HSE06": -22.3, "DD-r²SCAN": -22.1, "r²SCAN": -22.6}], "agreement": {"margin": 0.7, "all methods": {"on_each_member's_sign": {"agree": 5, "disagree": 0}, "on_each_pair's_order": {"agree": 9, "disagree": 0, "too_close_to_tell": 1}}, "DD-r²SCAN against HSE06": {"on_each_member's_sign": {"agree": 5, "disagree": 0}, "on_each_pair's_order": {"agree": 9, "disagree": 0, "too_close_to_tell": 1}, "mean_difference": 0.54, "mean_absolute_difference_as_percent_of_the_mean_size": 2.9, "mean_absolute_difference_in_changes_between_members_as_percent_of_their_mean_size": 9.3}, "r²SCAN against HSE06": {"on_each_member's_sign": {"agree": 5, "disagree": 0}, "on_each_pair's_order": {"agree": 9, "disagree": 0, "too_close_to_tell": 1}, "mean_difference": 0.34, "mean_absolute_difference_as_percent_of_the_mean_size": 2.7, "mean_absolute_difference_in_changes_between_members_as_percent_of_their_mean_size": 13.8}}}]}